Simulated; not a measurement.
{"material": "Pbca HfO₂(010) on P-31m BaSb₂O₆(10-11)", "family": "junctions of semiconductors and insulators", "design": {"substrate": "BaSb2O6", "film": "HfO2 Pbca", "fit": 1}, "method": "One abrupt interface between two stoichiometric slabs in vacuum, at 0 K, with the film strained to the substrate. Indices are on the axes of each space group's standard setting. Each crystal was relaxed beforehand in r²SCAN+rVV10 in VASP. The learned potential PET-MAD ranked its faces and endings, and with D3 chose the arrangement, and but for magnetic metals and some other magnets set the film's thinning and inner displacements and each slab's far face, which DFT holds as they are. r²SCAN+rVV10 in our DFT code (PAW, 480 eV, dipole correction) relaxed up to 6 Å on each side of the interface, and the same atoms of each slab alone, for up to three pairs of endings. The values are those of the pair with the highest work of separation less the cost of its two cuts, which is the potential's less what the bare slabs gain in DFT. That pair's bare film is then compared, by its shape, with a table, made once beforehand, of the substrates that this library's calculations relaxed for the same cut of its face. Here the most like of them lies clearly above the lowest in a cell that tiles this one, of those with no more paired anions. So the film is also started from that lowest slab, strained to fit, and relaxed and run in the same way as the search's. It ends 0.11 J/m² lower, so the work of separation, the film's bare levels and the dipole are that film's. The field that carries the film's band edges to the interface in the joined cell is still fitted with the search's own film. Band edges are those of the unstrained bulk crystals in HSE06, plus any spin–orbit shift, lined up by the atoms' potentials in each slab's middle, and followed to the interface along any field there. The spin–orbit shifts of BaSb₂O₆ and HfO₂ are from r²SCAN in VASP.", "check_against_measurements": {"summary": "The valence offsets were compared with published measurements on 103 pairs, whatever face was measured, and the conduction offsets on 40, many of them derived from measured gaps. They were 0.91 and 0.93 eV off (root mean square). Half of the valence offsets were within 0.38 eV, but 19 missed by over 1 eV, and the worst by 3.9 eV. Sorted afterwards, those with a face that is said to be made neutral by a partly filled plane, or with a warning of a field, did no better than predicting no change, and those with a gap of over 6 eV were about 1.2 eV off. The work and the dipole are unchecked. About a fifth of the library was added after this comparison: most of its magnets, ordered alloys and semimetals, every crystal of over 24 atoms, and those with Pr, Nd or a noble gas.", "properties": {"valence offset": {"bar": "missed, with a mean error in a change of 0.92 eV, against a bar of 0.35 and 1.76 for predicting no change", "least_change_taken_as_resolved": "0.95 eV"}, "conduction offset": {"bar": "missed, with a mean error in a change of 0.70 eV, against a bar of 0.35 and 1.42 for predicting no change", "least_change_taken_as_resolved": "0.95 eV"}}}, "warnings": ["Nothing tests how far the two crystals would react in time, or whether this interface could be grown. Other faces, endings or oxygen contents can give very different values."], "caution": "Some of these results are doubtful; see the notes after them.", "substrate": {"formula": "BaSb2O6", "space_group": "P-31m", "lattice_lengths_A": [5.313, 5.313, 5.758], "face": "(10-11)", "cells_in_the_ending": 1, "outer_planes_before_relaxing": "O₂, Sb at 0.5 Å, BaO at 1.0 Å, O at 1.4 Å", "on_the_relaxed_bare_face": "each element's outermost atom lies at a depth of 0.0 Å for O, 0.7 Å for Sb and 1.0 Å for Ba", "hse06_gap_eV": 4.86, "r2scan_rvv10_gap_without_spin_orbit_coupling_eV": 3.77, "spin_orbit_coupling_included": true, "bare_ionisation_energy_eV": 8.55, "bare_electron_affinity_eV": 3.69}, "film": {"formula": "HfO2", "space_group": "Pbca", "lattice_lengths_A": [5.037, 9.968, 5.214], "face": "(010)", "cells_in_the_ending": 1, "outer_planes_before_relaxing": "O₂, Hf₂ at 0.9 Å, O₂ at 1.8 Å, O₂ at 2.3 Å", "on_the_relaxed_bare_face": "each element's outermost atom lies at a depth of 0.0 Å for O and 1.1 Å for Hf", "note": "The lattice lengths are the unstrained crystal's, and the bare levels the strained film's.", "hse06_gap_eV": 5.99, "r2scan_rvv10_gap_without_spin_orbit_coupling_eV": 4.88, "spin_orbit_coupling_included": true, "bare_ionisation_energy_eV": 9.09, "bare_electron_affinity_eV": 3.1}, "fit": "3 cells of HfO₂(010) on 2 of BaSb₂O₆(10-11), with [001] along [1-210], in 78.3 Å² and 252 atoms; the film is strained by +1.9% and −2.4% in the plane and +0.1% along its normal", "values": {"valence_offset_eV": 0.56, "conduction_offset_eV": 1.69, "work_of_separation_J_per_m2": 1.88, "shortest_distance_across_A": 1.96, "interface_dipole_eV": 1.1, "alignment": "staggered (type II), with the lower conduction edge in BaSb₂O₆ and the higher valence edge in HfO₂"}, "standard_errors": {}, "definitions": {"valence_offset_eV": "The film's valence edge less the substrate's.", "conduction_offset_eV": "The film's conduction edge less the substrate's.", "work_of_separation_J_per_m2": "The energy to part the interface into two relaxed slabs, with the film still strained.", "shortest_distance_across_A": "The shortest distance between an atom of the substrate and one of the film.", "interface_dipole_eV": "How far joining raises the film's levels against the substrate's, from where a common vacuum level puts them."}, "search": ["the learned potential PET-MAD, with D3's dispersion, relaxed 32 placings, and has a work of separation of 1.96 J/m² for this one, against its own bare slabs", "BaSb₂O₆ ends, before relaxing and in one cell of its face, in O₂, Sb at 0.5 Å, BaO at 1.0 Å, O at 1.4 Å", "HfO₂ ends, before relaxing and in one cell of its face, in O₂, Hf₂ at 0.9 Å, O₂ at 1.8 Å, O₂ at 2.3 Å"], "other_endings": [], "bonding": "shortest distance across 1.96 Å (O–Sb, the film's atom first); contacts within 1.17 times their covalent radii and 0.7 Å of both atoms' shortest: O–Sb 2.6 per nm² at 1.96–1.99 Å, Hf–O 5.1 per nm² at 2.05–2.21 Å, O–Ba 5.1 per nm² at 2.61–3.15 Å", "structure": {"cell_A": [[5.313, 0.0, 0.0], [0.0, 14.742, 0.0], [0.0, 0.0, 53.76]], "symbols": "O O Sb O Ba O Sb O O O O Sb O Ba O Sb O O O O Sb O Ba O Sb O O O O Sb O Ba O Sb O O O O Sb O Ba O Sb O O O O Sb O Ba O Sb O O O O Sb O Ba O Sb O O O O Sb O Ba O Sb O O O O Sb O Ba O Sb O O O O Sb O Ba O Sb O O O O Sb O Ba O Sb O O O O Sb O Ba O Sb O O O O Hf Hf O O O O Hf Hf O O O O Hf Hf O O O O Hf Hf O O O O Hf Hf O O O O Hf Hf O O O O Hf Hf O O O O Hf Hf O O O O Hf Hf O O O O Hf Hf O O O O Hf Hf O O O O Hf Hf O O O O Hf Hf O O O O Hf Hf O O O O Hf Hf O O O O Hf Hf O O O O Hf Hf O O O O Hf Hf O O O O Hf Hf O O O O Hf Hf O O O O Hf Hf O O O O Hf Hf O O O O Hf Hf O O O O Hf Hf O O", "substrate_atoms": 108, "positions_from_the_learned_potential_A": [[1.59, 4.4, 6.72], [0.39, 1.65, 6.69], [0.04, 3.34, 7.4], [4.32, 5.06, 7.43], [2.54, 0.35, 7.72], [3.63, 2.74, 8.23], [2.65, 4.48, 8.39], [2.05, 6.35, 8.84], [1.06, 3.46, 9.07], [1.65, 0.09, 10.24], [3.31, 4.65, 10.27], [2.66, 6.46, 10.76], [4.3, 0.77, 11.09], [5.27, 3.26, 11.44], [1.02, 5.73, 11.66], [2.66, 0.04, 11.97], [2.04, 1.88, 12.47], [3.68, 6.39, 12.49], [4.29, 2.98, 13.85], [3.27, 0.13, 13.87], [2.66, 1.96, 14.37], [1.64, 3.65, 14.68], [2.66, 6.12, 14.97], [1.02, 1.23, 15.25], [0.0, 2.92, 15.57], [4.7, 4.75, 16.07], [3.68, 1.9, 16.08], [1.64, 5.85, 17.45], [0.61, 3.0, 17.47], [5.31, 4.83, 17.96], [4.29, 6.52, 18.28], [2.66, 1.63, 18.56], [3.68, 4.1, 18.85], [2.66, 5.79, 19.16], [4.7, 0.25, 19.66], [1.02, 4.77, 19.68], [1.64, 1.36, 21.04], [3.27, 5.87, 21.06], [5.31, 0.33, 21.56], [4.3, 2.03, 21.91], [5.29, 4.56, 22.2], [1.04, 7.01, 22.5], [2.65, 1.3, 22.76], [1.97, 3.1, 23.15], [1.04, 0.24, 23.26], [4.0, 4.4, 24.64], [3.13, 1.49, 24.73], [2.38, 3.29, 25.09], [1.29, 4.91, 24.99], [5.23, 14.7, 25.65], [0.71, 2.62, 26.05], [5.12, 4.41, 26.26], [0.18, 6.25, 26.82], [3.07, 3.77, 26.88], [4.25, 11.77, 6.72], [3.04, 9.02, 6.69], [2.7, 10.71, 7.4], [1.66, 12.43, 7.43], [5.19, 7.72, 7.72], [0.97, 10.11, 8.23], [5.31, 11.86, 8.39], [4.7, 13.72, 8.84], [3.71, 10.83, 9.07], [4.31, 7.47, 10.24], [0.65, 12.02, 10.27], [5.31, 13.83, 10.76], [1.64, 8.14, 11.09], [2.61, 10.63, 11.44], [3.68, 13.1, 11.66], [0.0, 7.42, 11.97], [4.7, 9.25, 12.47], [1.02, 13.77, 12.49], [1.64, 10.35, 13.85], [0.61, 7.5, 13.87], [5.31, 9.33, 14.37], [4.29, 11.02, 14.68], [0.0, 13.5, 14.97], [3.68, 8.6, 15.25], [2.66, 10.29, 15.57], [2.04, 12.12, 16.07], [1.02, 9.27, 16.08], [4.29, 13.23, 17.45], [3.27, 10.37, 17.47], [2.66, 12.2, 17.96], [1.64, 13.89, 18.28], [-0.0, 9.0, 18.56], [1.02, 11.47, 18.85], [0.0, 13.16, 19.16], [2.04, 7.62, 19.66], [3.68, 12.14, 19.68], [4.29, 8.73, 21.04], [0.61, 13.24, 21.06], [2.66, 7.71, 21.56], [1.65, 9.4, 21.88], [2.61, 11.9, 22.2], [3.7, 14.36, 22.51], [0.0, 8.7, 22.76], [4.71, 10.55, 23.16], [3.7, 7.64, 23.27], [1.38, 11.81, 24.67], [0.55, 8.87, 24.71], [5.11, 10.67, 25.11], [4.08, 12.36, 25.26], [2.61, 7.29, 25.67], [3.33, 9.97, 25.66], [2.52, 11.72, 26.29], [2.17, 13.51, 26.98], [0.75, 10.89, 26.97], [2.0, 13.47, 47.07], [0.88, 1.18, 47.07], [0.45, 14.26, 46.1], [2.43, 1.97, 46.1], [3.98, 0.69, 45.28], [4.22, 3.15, 45.28], [1.45, 0.62, 44.67], [1.43, 12.91, 44.67], [5.19, 1.88, 43.84], [3.0, 14.16, 43.84], [3.43, 2.46, 42.91], [4.76, 0.0, 42.91], [2.12, 14.73, 42.07], [0.75, 2.44, 42.07], [0.3, 14.15, 41.14], [2.58, 1.86, 41.14], [4.03, 12.96, 40.23], [4.16, 0.67, 40.23], [1.5, 3.11, 39.75], [1.38, 0.65, 39.75], [5.23, 1.92, 38.84], [2.96, 14.21, 38.84], [3.42, 1.34, 37.92], [4.77, 13.62, 37.92], [2.11, 13.62, 37.08], [0.76, 1.34, 37.08], [0.3, 14.2, 36.15], [2.58, 1.92, 36.15], [4.03, 0.65, 35.24], [4.16, 3.11, 35.24], [1.5, 0.67, 34.77], [1.38, 12.96, 34.77], [5.23, 1.86, 33.86], [2.96, 14.15, 33.86], [3.42, 2.45, 32.92], [4.77, 14.73, 32.92], [2.1, 14.72, 32.07], [0.76, 2.42, 32.08], [0.31, 14.14, 31.12], [2.58, 1.83, 31.17], [4.06, 12.94, 30.25], [4.15, 0.66, 30.28], [1.59, 3.12, 29.81], [1.38, 0.67, 29.63], [5.2, 1.96, 28.98], [3.09, 14.18, 28.7], [3.87, 1.15, 27.79], [4.8, 13.45, 27.91], [2.0, 8.55, 47.07], [0.88, 11.01, 47.07], [0.45, 9.34, 46.1], [2.43, 11.8, 46.1], [3.98, 10.52, 45.28], [4.22, 12.98, 45.28], [1.45, 10.45, 44.67], [1.43, 7.99, 44.67], [5.19, 11.7, 43.84], [3.0, 9.25, 43.84], [3.43, 12.29, 42.91], [4.76, 9.83, 42.91], [2.12, 9.81, 42.07], [0.75, 12.27, 42.07], [0.3, 9.23, 41.14], [2.58, 11.69, 41.14], [4.03, 8.04, 40.23], [4.16, 10.5, 40.23], [1.5, 12.94, 39.75], [1.38, 10.48, 39.75], [5.23, 11.75, 38.84], [2.96, 9.29, 38.84], [3.42, 11.17, 37.92], [4.77, 8.71, 37.92], [2.11, 8.71, 37.08], [0.76, 11.17, 37.08], [0.3, 9.29, 36.15], [2.58, 11.75, 36.15], [4.03, 10.48, 35.24], [4.16, 12.94, 35.24], [1.5, 10.5, 34.77], [1.38, 8.04, 34.77], [5.23, 11.69, 33.86], [2.96, 9.24, 33.86], [3.41, 12.27, 32.94], [4.78, 9.82, 32.93], [2.13, 9.82, 32.08], [0.76, 12.29, 32.1], [0.32, 9.23, 31.17], [2.56, 11.74, 31.16], [4.03, 8.03, 30.35], [4.15, 10.49, 30.26], [1.52, 12.96, 29.76], [1.36, 10.51, 29.81], [5.24, 11.76, 28.83], [3.02, 9.3, 29.04], [3.34, 11.17, 28.01], [4.41, 8.55, 27.89], [2.0, 3.64, 47.07], [0.88, 6.1, 47.07], [0.45, 4.43, 46.1], [2.43, 6.89, 46.1], [3.98, 5.61, 45.28], [4.22, 8.07, 45.28], [1.45, 5.54, 44.67], [1.43, 3.08, 44.67], [5.19, 6.79, 43.84], [3.0, 4.33, 43.84], [3.43, 7.37, 42.91], [4.76, 4.91, 42.91], [2.12, 4.9, 42.07], [0.75, 7.36, 42.07], [0.3, 4.32, 41.14], [2.58, 6.78, 41.14], [4.03, 3.13, 40.23], [4.16, 5.59, 40.23], [1.5, 8.02, 39.75], [1.38, 5.57, 39.75], [5.23, 6.83, 38.84], [2.96, 4.38, 38.84], [3.42, 6.25, 37.92], [4.77, 3.79, 37.92], [2.11, 3.79, 37.08], [0.76, 6.25, 37.08], [0.3, 4.38, 36.15], [2.58, 6.83, 36.15], [4.03, 5.57, 35.24], [4.16, 8.02, 35.24], [1.5, 5.59, 34.77], [1.38, 3.13, 34.77], [5.23, 6.77, 33.86], [2.96, 4.32, 33.86], [3.41, 7.34, 32.94], [4.78, 4.89, 32.94], [2.1, 4.91, 32.11], [0.77, 7.38, 32.1], [0.31, 4.34, 31.16], [2.54, 6.77, 31.15], [4.07, 3.1, 30.25], [4.1, 5.56, 30.29], [1.47, 8.05, 29.67], [1.32, 5.59, 29.81], [5.04, 6.82, 28.74], [2.95, 4.44, 28.89], [3.19, 6.22, 28.07], [5.09, 3.99, 28.19]], "relaxed_positions_A": [[1.59, 4.4, 6.72], [0.39, 1.65, 6.69], [0.04, 3.34, 7.4], [4.32, 5.06, 7.43], [2.54, 0.35, 7.72], [3.63, 2.74, 8.23], [2.65, 4.48, 8.39], [2.05, 6.35, 8.84], [1.06, 3.46, 9.07], [1.65, 0.09, 10.24], [3.31, 4.65, 10.27], [2.66, 6.46, 10.76], [4.3, 0.77, 11.09], [5.27, 3.26, 11.44], [1.02, 5.73, 11.66], [2.66, 0.04, 11.97], [2.04, 1.88, 12.47], [3.68, 6.39, 12.49], [4.29, 2.98, 13.85], [3.27, 0.13, 13.87], [2.66, 1.96, 14.37], [1.64, 3.65, 14.68], [2.66, 6.12, 14.97], [1.02, 1.23, 15.25], [0.0, 2.92, 15.57], [4.7, 4.75, 16.07], [3.68, 1.9, 16.08], [1.64, 5.85, 17.45], [0.61, 3.0, 17.47], [5.31, 4.83, 17.96], [4.29, 6.52, 18.28], [2.66, 1.63, 18.56], [3.68, 4.1, 18.85], [2.66, 5.79, 19.16], [4.7, 0.25, 19.66], [1.02, 4.77, 19.68], [1.64, 1.36, 21.04], [3.27, 5.87, 21.06], [5.31, 0.33, 21.56], [4.3, 2.02, 21.9], [5.29, 4.56, 22.2], [1.04, 7.01, 22.5], [2.65, 1.3, 22.75], [1.97, 3.1, 23.14], [1.04, 0.24, 23.26], [4.0, 4.39, 24.64], [3.13, 1.49, 24.72], [2.37, 3.28, 25.07], [1.28, 4.9, 24.98], [5.22, 14.69, 25.65], [0.7, 2.61, 26.02], [5.12, 4.4, 26.25], [0.18, 6.23, 26.82], [3.04, 3.77, 26.87], [4.25, 11.77, 6.72], [3.04, 9.02, 6.69], [2.7, 10.71, 7.4], [1.66, 12.43, 7.43], [5.19, 7.72, 7.72], [0.97, 10.11, 8.23], [5.31, 11.86, 8.39], [4.7, 13.72, 8.84], [3.71, 10.83, 9.07], [4.31, 7.47, 10.24], [0.65, 12.02, 10.27], [5.31, 13.83, 10.76], [1.64, 8.14, 11.09], [2.61, 10.63, 11.44], [3.68, 13.1, 11.66], [0.0, 7.42, 11.97], [4.7, 9.25, 12.47], [1.02, 13.77, 12.49], [1.64, 10.35, 13.85], [0.61, 7.5, 13.87], [5.31, 9.33, 14.37], [4.29, 11.02, 14.68], [0.0, 13.5, 14.97], [3.68, 8.6, 15.25], [2.66, 10.29, 15.57], [2.04, 12.12, 16.07], [1.02, 9.27, 16.08], [4.29, 13.23, 17.45], [3.27, 10.37, 17.47], [2.66, 12.2, 17.96], [1.64, 13.89, 18.28], [0.0, 9.0, 18.56], [1.02, 11.47, 18.85], [0.0, 13.16, 19.16], [2.04, 7.62, 19.66], [3.68, 12.14, 19.68], [4.29, 8.73, 21.04], [0.61, 13.24, 21.06], [2.66, 7.71, 21.56], [1.65, 9.4, 21.88], [2.61, 11.89, 22.2], [3.7, 14.37, 22.51], [0.0, 8.7, 22.76], [4.71, 10.54, 23.15], [3.7, 7.64, 23.26], [1.38, 11.79, 24.66], [0.55, 8.86, 24.7], [5.12, 10.65, 25.1], [4.08, 12.34, 25.25], [2.61, 7.27, 25.66], [3.34, 9.96, 25.67], [2.52, 11.71, 26.28], [2.18, 13.5, 26.96], [0.76, 10.87, 26.96], [2.0, 13.46, 47.05], [0.88, 1.18, 47.05], [0.45, 14.25, 46.07], [2.43, 1.97, 46.07], [3.97, 0.69, 45.26], [4.22, 3.15, 45.26], [1.44, 0.62, 44.65], [1.43, 12.9, 44.65], [5.19, 1.87, 43.82], [3.0, 14.16, 43.82], [3.43, 2.45, 42.89], [4.76, -0.0, 42.89], [2.12, 14.72, 42.05], [0.75, 2.44, 42.05], [0.3, 14.14, 41.12], [2.58, 1.86, 41.12], [4.03, 12.95, 40.21], [4.16, 0.67, 40.21], [1.5, 3.1, 39.73], [1.37, 0.65, 39.73], [5.23, 1.91, 38.82], [2.96, 14.2, 38.82], [3.41, 1.33, 37.9], [4.77, 13.62, 37.89], [2.11, 13.62, 37.06], [0.76, 1.33, 37.05], [0.3, 14.2, 36.13], [2.58, 1.91, 36.13], [4.03, 0.65, 35.22], [4.16, 3.1, 35.22], [1.5, 0.67, 34.75], [1.37, 12.95, 34.74], [5.23, 1.86, 33.83], [2.95, 14.14, 33.83], [3.41, 2.43, 32.9], [4.77, 14.71, 32.9], [2.11, 14.71, 32.04], [0.75, 2.4, 32.05], [0.31, 14.14, 31.11], [2.58, 1.83, 31.15], [4.06, 12.93, 30.24], [4.15, 0.66, 30.27], [1.58, 3.11, 29.79], [1.38, 0.66, 29.62], [5.2, 1.95, 28.96], [3.09, 14.16, 28.68], [3.85, 1.15, 27.78], [4.8, 13.44, 27.9], [2.0, 8.55, 47.05], [0.88, 11.01, 47.05], [0.45, 9.34, 46.07], [2.43, 11.79, 46.07], [3.97, 10.52, 45.26], [4.22, 12.98, 45.26], [1.44, 10.45, 44.65], [1.43, 7.99, 44.65], [5.19, 11.7, 43.82], [3.0, 9.24, 43.82], [3.43, 12.28, 42.89], [4.76, 9.82, 42.89], [2.12, 9.81, 42.05], [0.75, 12.27, 42.05], [0.3, 9.23, 41.12], [2.58, 11.69, 41.12], [4.03, 8.04, 40.21], [4.16, 10.5, 40.21], [1.5, 12.93, 39.73], [1.37, 10.48, 39.73], [5.23, 11.74, 38.82], [2.96, 9.29, 38.82], [3.41, 11.16, 37.9], [4.77, 8.7, 37.89], [2.11, 8.7, 37.06], [0.76, 11.16, 37.05], [0.3, 9.29, 36.13], [2.58, 11.74, 36.13], [4.03, 10.48, 35.22], [4.16, 12.93, 35.22], [1.5, 10.5, 34.75], [1.37, 8.04, 34.74], [5.23, 11.68, 33.83], [2.95, 9.23, 33.83], [3.41, 12.26, 32.92], [4.78, 9.8, 32.91], [2.13, 9.8, 32.06], [0.76, 12.27, 32.07], [0.32, 9.23, 31.16], [2.56, 11.73, 31.14], [4.02, 8.03, 30.34], [4.15, 10.49, 30.25], [1.53, 12.94, 29.74], [1.35, 10.5, 29.79], [5.24, 11.75, 28.81], [3.02, 9.29, 29.02], [3.34, 11.18, 28.01], [4.43, 8.56, 27.89], [2.0, 3.63, 47.05], [0.88, 6.09, 47.05], [0.45, 4.42, 46.07], [2.43, 6.88, 46.07], [3.97, 5.6, 45.26], [4.22, 8.06, 45.26], [1.44, 5.53, 44.65], [1.43, 3.07, 44.65], [5.19, 6.79, 43.82], [3.0, 4.33, 43.82], [3.43, 7.37, 42.89], [4.76, 4.91, 42.89], [2.12, 4.9, 42.05], [0.75, 7.35, 42.05], [0.3, 4.31, 41.12], [2.58, 6.77, 41.12], [4.03, 3.13, 40.21], [4.16, 5.58, 40.21], [1.5, 8.02, 39.73], [1.37, 5.56, 39.73], [5.23, 6.83, 38.82], [2.96, 4.37, 38.82], [3.41, 6.25, 37.9], [4.77, 3.79, 37.89], [2.11, 3.79, 37.06], [0.76, 6.25, 37.05], [0.3, 4.37, 36.13], [2.58, 6.83, 36.13], [4.03, 5.56, 35.22], [4.16, 8.02, 35.22], [1.5, 5.58, 34.75], [1.37, 3.13, 34.74], [5.23, 6.77, 33.83], [2.95, 4.32, 33.83], [3.4, 7.32, 32.93], [4.78, 4.88, 32.92], [2.1, 4.89, 32.08], [0.76, 7.36, 32.07], [0.3, 4.33, 31.15], [2.53, 6.77, 31.14], [4.06, 3.1, 30.23], [4.1, 5.55, 30.28], [1.47, 8.03, 29.66], [1.31, 5.57, 29.79], [5.04, 6.81, 28.73], [2.93, 4.43, 28.88], [3.18, 6.23, 28.07], [5.09, 3.97, 28.17]], "largest_force_eV_per_A": 0.078}, "notes_on_the_results": {"warnings": ["Alone, the slab of HfO₂ has rearranged, moving an atom of O by 2.1 Å. Its bare levels are that slab's, and the work is measured against it.", "The joined cell is the search's own, and wasn't started again from the lower bare film, so it may not be the lowest. A lower one would have a higher work, and could have another line-up and dipole.", "The comparison with measurements had each search's own bare slabs and joined cell, so it doesn't test a work that is found this way."]}, "run_times": ["structure search with the learned potential PET-MAD and D3 (252 atoms): 807 s on 16 vCPUs (AMD EPYC).", "r²SCAN+rVV10 potentials and edges of a bulk crystal in our DFT code, 2 runs (9 to 24 atoms): 5 to 12 s each on 16 vCPUs (AMD EPYC, Intel Xeon).", "HSE06 band edges of a bulk crystal in our DFT code (9 atoms): 8 s on 16 vCPUs (AMD EPYC).", "HSE06 band edges of a bulk crystal in our DFT code (24 atoms): 25 s on 60 vCPUs (AMD EPYC).", "r²SCAN+rVV10 relaxation of a slab in our DFT code, 3 runs (108 to 252 atoms): 146 to 1,390 s each on 16 vCPUs (AMD EPYC).", "r²SCAN+rVV10 single point of a slab in our DFT code, 3 runs (108 to 252 atoms): 74 to 493 s each on 16 vCPUs (AMD EPYC).", "r²SCAN+rVV10 relaxation of the film that starts from the table's slab in our DFT code (144 atoms): 390 s on 16 vCPUs (Intel Xeon).", "r²SCAN+rVV10 single point of the film that starts from the table's slab in our DFT code (144 atoms): 211 s on 16 vCPUs (Intel Xeon).", "HSE06 band edges of BaSb₂O₆, at listed points and over the zone, in our DFT code (9 atoms): 14 s on 16 vCPUs (AMD EPYC).", "HSE06 band edges of HfO₂, at listed points and over the zone, in our DFT code (24 atoms): 34 s on 16 vCPUs (AMD EPYC)."]}